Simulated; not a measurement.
{"property": "local vibrational modes of a defect", "host": "polar orthorhombic HfO₂", "formula": "HfO2", "defect": "C on a site of O paired with C on a site of O", "symbol": "C_O–C_O", "charge": "+2", "space_group_of_the_host": "Pca2_1", "series": ["Local modes of C on a site of O paired with another defect, in polar orthorhombic HfO₂", "Local modes of C_O–C_O in polar orthorhombic HfO₂, by charge", "Local modes of C_O–C_O(+2) across hosts"], "method": "Every value is calculated by DFT, and not measured, in the plane-wave PAW program VASP 6.6.1, and is in the meta-GGA r²SCAN unless it's under another method's name. The cell has 96 sites, on the lattice of r²SCAN in our DFT code, with one mean-value k-point, a cutoff of 500 eV and the PAW files C_GW_new, Hf_sv_GW and O_GW_new. Its charge has a uniform background, and its forces no correction for that. Each run began with a rough one in PBEsol, from neutral atoms, whose mismatch in charge can set off a BRMIX warning there. The form and spin that it starts from were the lowest at this charge in HSE06, in a search of many sites, shapes and spins in our DFT code, on an earlier build, in which this charge is stable for some Fermi levels. That leaves out states whose carrier spreads into the host's bands. Such a search misses a lower form in about 4% of cases. r²SCAN relaxed that start, and moved each light atom (C#2 and C#1) by ±0.02 Å along three axes. The other force constants began as the perfect supercell's in r²SCAN, with guessed springs for new bonds. Those that a local mode needs were then calculated, by further moves along it, until at least 95% of it lay along calculated moves. That analysis is by our own code. To compare methods, the screened hybrid HSE06 and the GGAs PBEsol and RPBE were each set to relax the defect in that cell, and to move it there along the highest of those modes, up to three (only the highest of a degenerate set), allowing for a small change in their shape. All keep that one lattice. Each method's own would change its values. There is no dispersion term, spin–orbit coupling, temperature or zero-point expansion of the lattice.", "lab_check": "For modes of heavier atoms, r²SCAN passed a check against 45 measured lines in semiconductors, with none in an oxide. It found no mode for one. Its harmonic values of the rest were 2.0% off on average and 9% at worst, and its changes between defects in one host were 8% off, with the right sign in 269 of the 270 that were over 3%. HSE06 was about 2% off, and PBEsol and RPBE 3 to 4% too low. Over both H and heavier atoms, 45 isotope shifts were 4.6% off. Most of the measured lines were read in abstracts, reviews and tables, and no mode in a gap of the host's bands was among them.", "known_error": "In 95 defects in oxides, nitrides and other crystals with wide gaps, a cell of about twice this size changed local modes by 0.5% on average and 2.6% at most, but for one that relaxed otherwise. A 2×2×2 k-mesh changed those of about 120 defects by 0.2% on average and 3% at most. Harder PAW files at 950 eV changed 115 defects' modes by 0.5% on average and 7% at most. Moving every atom changed three defects' by at most 0.2%. A mode near a band's edge can count as local in one cell and not in another, and one can be missed if it's weakly localised, above all in a gap, or if it lies mostly on a displaced neighbour. Under 1,000 cm⁻¹ HSE06's values, which come from its forces, are now and then rough. ", "definitions": "A local mode here lies outside the perfect crystal's phonon bands (over 1% above their top, or in a gap and 2.5% clear of them), and has at least 30% of its kinetic energy on the light atoms and their neighbours. The defect's other atoms may have modes of their own, which are given apart, and only where they were calculated and lie over 2% above the bands. The point group is that of the atoms within about 3 Å of the defect, to 0.05 Å. Modes that it makes degenerate are given as one, at their mean, since the cell's shape and its k-points can split them, and can lower the point group too. Wavenumbers are harmonic unless they're called anharmonic, and are for each element's commonest isotope. Whether a mode shows in infrared absorption or Raman scattering isn't calculated. A light atom's force constants and own wavenumbers are with every other atom held, along its three principal axes, and aren't lines of a spectrum. Its quartiles are those of the wavenumbers among which its kinetic energy along that axis is shared once all atoms move. Inside the host's bands these are rough, since they rest mostly on the perfect crystal's force constants, and are no sharp lines. A small v is a vacancy.", "structure_in_r²SCAN": {"shape": "One C lies 0.83 Å from a 4-fold site of O, with 1 C at 1.25 Å, 4 Hf at 2.37 to 2.96 Å and 6 O at 2.56 to 3.00 Å. One C lies 0.53 Å from a 4-fold site of O, with 1 C at 1.25 Å, 4 Hf at 2.33 to 2.58 Å and 6 O at 2.63 to 2.90 Å. Those two atoms are 1.25 Å apart. Of the host's other atoms, these have drawn together: Hf–O from 3.25 to 2.30 Å.", "point_group": "C1", "atoms_Å": {"C#1": "0.000 0.000 0.000", "C#2": "0.200 0.131 1.232", "Hf#3": "2.062 -1.051 0.497", "Hf#4": "-1.269 1.926 0.725", "Hf#5": "-1.247 -0.796 -2.023", "Hf#6": "-1.289 -0.873 3.032", "Hf#7": "1.452 1.533 2.993"}, "largest_force_left_eV/Å": 0.007}, "electrons_in_r²SCAN": {"net_spin_μB": 0, "least_gap_within_one_spin_at_the_k_point_eV": 3.39, "energies_of_other_net_spins_above_it_unrelaxed_eV": {"2 μB": 3.25}}, "top_of_the_host's_phonon_bands_in_r²SCAN": "786 cm⁻¹, from the force constants of a perfect cell of 144 sites. Those lack the long-range field of the longest longitudinal optical waves, which may lie higher, or in a gap. Without that field a gap among the optical bands can also close, and a mode in it then isn't listed.", "local_modes": [{"r²SCAN_wavenumber_cm⁻¹": 1857, "degeneracy": 1, "lies": "136% above the host's phonon bands", "motion": "It mainly stretches C#2–C#1.", "shares_of_its_kinetic_energy": {"C#1": 0.5, "C#2": 0.5}, "moves_for_a_longest_of_1": {"C#1": "-0.16 -0.10 -0.98", "C#2": "0.15 0.10 0.98"}, "changes_of_bonds_with_those_moves": {"C#1–C#2": 1.99, "C#2–Hf#3": 0.24, "C#2–Hf#4": 0.22, "C#2–Hf#6": -0.56, "C#2–Hf#7": -0.8, "C#1–Hf#3": 0.3, "C#1–Hf#4": 0.29, "C#1–Hf#5": -0.9}, "isotopes_in_r²SCAN": [{"change": "¹³C in place of ¹²C at C#2 and C#1", "wavenumber_cm⁻¹": 1784, "shift_cm⁻¹": -73.1}], "by_method_cm⁻¹": {"r²SCAN": 1857, "HSE06": 1914, "PBEsol": 1797, "RPBE": 1804}, "methods'_range_as_%_of_their_mean": 6.3}], "light_atoms_in_r²SCAN": [{"atom": "C#2", "neighbours_Å": {"C#1": 1.254, "Hf#3": 2.325, "Hf#4": 2.374, "Hf#6": 2.543, "Hf#7": 2.576}, "principal_axes": [{"axis": "0.15 0.11 0.98", "force_constant_eV/Å²": 77.2, "own_wavenumber_cm⁻¹": 1323, "quartiles_cm⁻¹": [240, 670, 1860]}, {"axis": "-0.73 0.68 0.03", "force_constant_eV/Å²": 16.7, "own_wavenumber_cm⁻¹": 616, "quartiles_cm⁻¹": [580, 630, 670]}, {"axis": "0.67 0.72 -0.18", "force_constant_eV/Å²": 4.91, "own_wavenumber_cm⁻¹": 333, "quartiles_cm⁻¹": [250, 320, 370]}]}, {"atom": "C#1", "neighbours_Å": {"C#2": 1.254, "Hf#3": 2.367, "Hf#4": 2.417, "Hf#5": 2.506}, "principal_axes": [{"axis": "0.16 0.10 0.98", "force_constant_eV/Å²": 78.2, "own_wavenumber_cm⁻¹": 1331, "quartiles_cm⁻¹": [240, 1860, 1860]}, {"axis": "0.79 -0.62 -0.07", "force_constant_eV/Å²": 14.1, "own_wavenumber_cm⁻¹": 565, "quartiles_cm⁻¹": [550, 570, 590]}, {"axis": "0.60 0.78 -0.18", "force_constant_eV/Å²": 4.82, "own_wavenumber_cm⁻¹": 331, "quartiles_cm⁻¹": [260, 330, 350]}]}], "bonds_by_method_Å": {"C#1–C#2": {"r²SCAN": 1.254, "HSE06": 1.249, "PBEsol": 1.267, "RPBE": 1.267}}, "host_crystal": {"primitive_cell_Å": ["0.0000 5.0301 0.0000", "0.0000 0.0000 5.0588", "5.2461 0.0000 0.0000"], "supercell_matrices": {"96 sites": [[0, 0, 2], [1, 2, 0], [-2, 0, 1]]}}, "run_times": ["r²SCAN relaxation, force constants and local modes, in VASP, in the small cell (96 atoms): 2,615 s on 32 vCPUs (AMD EPYC).", "HSE06 relaxation and displacements, in VASP, in the small cell (96 atoms): 7,186 s on 32 vCPUs (AMD EPYC).", "PBEsol relaxation and displacements, in VASP, in the small cell (96 atoms): 758 s on 16 vCPUs (Intel Xeon).", "RPBE relaxation and displacements, in VASP, in the small cell (96 atoms): 1,531 s on 16 vCPUs (AMD EPYC).", "r²SCAN single point at another spin, in VASP, in the small cell (96 atoms): 256 s on 32 vCPUs (AMD EPYC)."]}